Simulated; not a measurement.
{"series": "Adsorption of the hydrogen halides on Si₀.₅Ge₀.₅(100)-(2×1), with one H on each dimer atom, beyond DFT", "what_changes": "the halogen", "about": "These values are gathered from the members' own records, and the series may have further members that aren't given here. A pair of members is compared in the methods that have both. The methods disagree on it if two put it in opposite orders, each by more than any stated margin, and it's otherwise too close to tell if one is within that margin. Signs are counted likewise. A percentage is null where the mean size is within the margin. Agreement between methods doesn't show that they're right.", "quantities": [{"quantity": "adsorption energy, in eV", "methods_and_checks": ["Plane-wave PAW DFT, with one adsorbate in a periodic slab's cell. A learned potential proposed the poses, r²SCAN+rVV10 relaxed the best, and the other functionals took its lowest structure, which they relaxed again on metals and left as it was elsewhere, so another form may be lower in them. Each value is for the lowest structure found in which the adsorbate stays whole, counted from the clean slab and the free adsorbate, and is negative for binding. A member that reacted in every start, or in effect in its lowest structure, is missing. Reactions weren't searched for and no barrier was calculated, so a member with no remark on a lower product may be only metastable too. Members can also differ in their cell, as each one's coverage shows, and unlike surfaces in their slab's thickness and in how fully they're ended. The methods beyond DFT are single points on r²SCAN+rVV10's structures. The RPA takes the whole slab and PBEsol's orbitals, and rSE adds renormalised single excitations. A CCSD(T)-corrected value is RPA+rSE's on the slab, or failing that r²SCAN+rVV10's, plus CCSD(T)'s difference from it on a capped cluster."], "members": [{"member": "HF", "note": "0.8 per nm²; no bond to the surface; in r²SCAN+rVV10 its class is unchecked against measurements; in RPA+rSE its class is unchecked against measurements; a value beyond DFT has a doubt", "RPA+rSE": -0.21, "RPA": -0.11, "r²SCAN+rVV10": -0.24, "rev-vdW-DF2": -0.2, "RPBE-D3": -0.16, "HSE06-D3": -0.19, "ωB97M-V": -0.21}, {"member": "HCl", "note": "0.8 per nm²; no bond to the surface; in r²SCAN+rVV10 its class is unchecked against measurements; in RPA+rSE its class is unchecked against measurements", "RPA+rSE": -0.2, "RPA": -0.14, "r²SCAN+rVV10": -0.2, "rev-vdW-DF2": -0.19, "RPBE-D3": -0.19, "HSE06-D3": -0.25, "ωB97M-V": -0.22}, {"member": "HBr", "note": "0.8 per nm²; no bond to the surface; in r²SCAN+rVV10 its class is unchecked against measurements; in RPA+rSE its class is unchecked against measurements", "RPA+rSE": -0.21, "RPA": -0.14, "r²SCAN+rVV10": -0.2, "rev-vdW-DF2": -0.19, "RPBE-D3": -0.21, "HSE06-D3": -0.29, "ωB97M-V": -0.22}], "agreement": {"margin": 0.05, "all methods": {"on_each_member's_sign": {"agree": 3, "disagree": 0}, "on_each_pair's_order": {"agree": 0, "disagree": 0, "too_close_to_tell": 3}}, "RPA against RPA+rSE": {"on_each_member's_sign": {"agree": 3, "disagree": 0}, "on_each_pair's_order": {"agree": 0, "disagree": 0, "too_close_to_tell": 3}, "mean_difference": 0.0767, "mean_absolute_difference_as_percent_of_the_mean_size": 37.1, "mean_absolute_difference_in_changes_between_members_as_percent_of_their_mean_size": null}, "r²SCAN+rVV10 against RPA+rSE": {"on_each_member's_sign": {"agree": 3, "disagree": 0}, "on_each_pair's_order": {"agree": 0, "disagree": 0, "too_close_to_tell": 3}, "mean_difference": -0.00667, "mean_absolute_difference_as_percent_of_the_mean_size": 6.5, "mean_absolute_difference_in_changes_between_members_as_percent_of_their_mean_size": null}, "rev-vdW-DF2 against RPA+rSE": {"on_each_member's_sign": {"agree": 3, "disagree": 0}, "on_each_pair's_order": {"agree": 0, "disagree": 0, "too_close_to_tell": 3}, "mean_difference": 0.0133, "mean_absolute_difference_as_percent_of_the_mean_size": 6.5, "mean_absolute_difference_in_changes_between_members_as_percent_of_their_mean_size": null}, "RPBE-D3 against RPA+rSE": {"on_each_member's_sign": {"agree": 3, "disagree": 0}, "on_each_pair's_order": {"agree": 0, "disagree": 0, "too_close_to_tell": 3}, "mean_difference": 0.02, "mean_absolute_difference_as_percent_of_the_mean_size": 9.7, "mean_absolute_difference_in_changes_between_members_as_percent_of_their_mean_size": null}, "HSE06-D3 against RPA+rSE": {"on_each_member's_sign": {"agree": 3, "disagree": 0}, "on_each_pair's_order": {"agree": 0, "disagree": 0, "too_close_to_tell": 3}, "mean_difference": -0.0367, "mean_absolute_difference_as_percent_of_the_mean_size": 24.2, "mean_absolute_difference_in_changes_between_members_as_percent_of_their_mean_size": null}, "ωB97M-V against RPA+rSE": {"on_each_member's_sign": {"agree": 3, "disagree": 0}, "on_each_pair's_order": {"agree": 0, "disagree": 0, "too_close_to_tell": 3}, "mean_difference": -0.01, "mean_absolute_difference_as_percent_of_the_mean_size": 4.8, "mean_absolute_difference_in_changes_between_members_as_percent_of_their_mean_size": null}}}]}